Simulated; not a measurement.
{"series": "Reactions of SiHCl3 in the gas: exchange at Si–H", "what_changes": "the other molecule", "about": "These values are gathered from the members' own records, and the series may have further members that aren't given here. A pair of members is compared in the methods that have both. The methods disagree on it if two put it in opposite orders, each by more than any stated margin, and it's otherwise too close to tell if one is within that margin. Signs are counted likewise. A percentage is null where the mean size is within the margin. Agreement between methods doesn't show that they're right.", "quantities": [{"quantity": "the reaction's enthalpy at 298 K, in kJ/mol", "methods_and_checks": ["Single points in def2-TZVPD in PySCF, on ωB97X-D3(BJ) structures (or in a few cases ωB97X-V's) that the learned potential OrbMol-v2 proposed, with harmonic thermal terms. Each is one reaction of free molecules in the gas, which was listed by rule, and the pair may react faster in another way. Against measurements on small molecules, ωB97M-V missed three of our five marks. Its reaction enthalpies are off by 7 kJ/mol on average (8%) in 27 cases with no transition metal, which passed, and by 20 (24%) in 14 with one, which missed. Its 16 rates of abstraction are off threefold on average, which passed. Its 12 other rates are off twentyfold, and their changes between like cases by 106%, which missed. The worst are its only two of transition metals: Ti(NMe2)4 with NH3 is ten million times too slow, for no known reason, and Fe(CO)4 with H2, which changes spin, 20,000 times too fast. Its 20 activation energies are off by 7 kJ/mol (42%), which missed. In that order CCSD(T), which lacks that Ti case, is off by 6%, 16%, elevenfold, eightfold and 21%. Four more cases have no calculated rate. Nearly all the rates are of silanes and germanes, and none is of Mo, W, Ru, Rh or Ir, nor of an exchange between centres, a silylation, an addition to an oxo or a transfer of O."], "members": [{"member": "SiHCl3 + (CH3)2NNH2 → SiCl3NHN(CH3)2 + H2", "ωB97M-V": -69.7, "PW6B95-D3(BJ)": -67.0, "PBE0-D3(BJ)": -64.9, "r²SCAN-D4": -71.3}, {"member": "SiHCl3 + (CH3)3CNH2 → SiCl3NHC(CH3)3 + H2", "ωB97M-V": -68.5, "PW6B95-D3(BJ)": -67.8, "PBE0-D3(BJ)": -63.8, "r²SCAN-D4": -68.6}, {"member": "SiHCl3 + Al(C2H5)3 → SiCl3CH2CH3 + AlH(C2H5)2", "ωB97M-V": -29.7, "PW6B95-D3(BJ)": -27.7, "PBE0-D3(BJ)": -29.5, "r²SCAN-D4": -27.7}, {"member": "SiHCl3 + Al(CH3)3 → SiCl3CH3 + AlH(CH3)2", "ωB97M-V": -19.8, "PW6B95-D3(BJ)": -17.9, "PBE0-D3(BJ)": -19.6, "r²SCAN-D4": -18.3}, {"member": "SiHCl3 + Al(N(CH3)2)3 → SiCl3N(CH3)2 + AlH(N(CH3)2)2", "note": "Its own record has doubts.", "ωB97M-V": -1.4, "PW6B95-D3(BJ)": 1.8, "PBE0-D3(BJ)": -1.1, "r²SCAN-D4": 3.0}, {"member": "SiHCl3 + AlCl3 → SiCl4 + AlHCl2", "ωB97M-V": 56.2, "PW6B95-D3(BJ)": 58.1, "PBE0-D3(BJ)": 57.4, "r²SCAN-D4": 60.2}, {"member": "SiHCl3 + AlI3 → SiCl3I + AlHI2", "ωB97M-V": 69.3, "PW6B95-D3(BJ)": 71.7, "PBE0-D3(BJ)": 70.3, "r²SCAN-D4": 71.6}, {"member": "SiHCl3 + BBr3 → SiBrCl3 + BHBr2", "ωB97M-V": -19.0, "PW6B95-D3(BJ)": -17.7, "PBE0-D3(BJ)": -16.5, "r²SCAN-D4": -16.0}, {"member": "SiHCl3 + BCl3 → SiCl4 + BHCl2", "ωB97M-V": -14.5, "PW6B95-D3(BJ)": -13.2, "PBE0-D3(BJ)": -11.4, "r²SCAN-D4": -11.8}, {"member": "SiHCl3 + CH3C(O)OH → SiCl3OC(CH3)(O) + H2", "ωB97M-V": -78.9, "PW6B95-D3(BJ)": -76.1, "PBE0-D3(BJ)": -68.8, "r²SCAN-D4": -81.9}, {"member": "SiHCl3 + CH3CH(CH3)OH → SiCl3OCH(CH3)2 + H2", "ωB97M-V": -110.1, "PW6B95-D3(BJ)": -107.7, "PBE0-D3(BJ)": -101.4, "r²SCAN-D4": -113.6}, {"member": "SiHCl3 + CH3CH2OH → SiCl3OCH2CH3 + H2", "ωB97M-V": -108.5, "PW6B95-D3(BJ)": -106.1, "PBE0-D3(BJ)": -99.9, "r²SCAN-D4": -112.6}, {"member": "SiHCl3 + CH3OH → SiCl3OCH3 + H2", "ωB97M-V": -106.6, "PW6B95-D3(BJ)": -104.0, "PBE0-D3(BJ)": -97.7, "r²SCAN-D4": -110.8}, {"member": "SiHCl3 + CH3SH → SiCl3SCH3 + H2", "ωB97M-V": -50.6, "PW6B95-D3(BJ)": -53.2, "PBE0-D3(BJ)": -53.9, "r²SCAN-D4": -57.2}, {"member": "SiHCl3 + Ga(CH3)3 → SiCl3CH3 + GaH(CH3)2", "ωB97M-V": -32.1, "PW6B95-D3(BJ)": -29.6, "PBE0-D3(BJ)": -31.7, "r²SCAN-D4": -31.5}, {"member": "SiHCl3 + H2O2 → SiCl3OOH + H2", "ωB97M-V": -82.4, "PW6B95-D3(BJ)": -79.3, "PBE0-D3(BJ)": -72.7, "r²SCAN-D4": -89.6}, {"member": "SiHCl3 + HBr → SiBrCl3 + H2", "ωB97M-V": -68.1, "PW6B95-D3(BJ)": -69.9, "PBE0-D3(BJ)": -68.4, "r²SCAN-D4": -72.9}, {"member": "SiHCl3 + HCOOH → SiCl3OCHO + H2", "ωB97M-V": -74.5, "PW6B95-D3(BJ)": -71.5, "PBE0-D3(BJ)": -64.3, "r²SCAN-D4": -77.2}, {"member": "SiHCl3 + HCl → SiCl4 + H2", "ωB97M-V": -75.8, "PW6B95-D3(BJ)": -76.3, "PBE0-D3(BJ)": -73.8, "r²SCAN-D4": -80.9}, {"member": "SiHCl3 + HI → SiCl3I + H2", "ωB97M-V": -53.8, "PW6B95-D3(BJ)": -58.4, "PBE0-D3(BJ)": -58.1, "r²SCAN-D4": -59.5}, {"member": "SiHCl3 + HN(CH3)2 → SiCl3N(CH3)2 + H2", "ωB97M-V": -68.0, "PW6B95-D3(BJ)": -65.5, "PBE0-D3(BJ)": -63.1, "r²SCAN-D4": -68.9}, {"member": "SiHCl3 + In(CH3)3 → SiCl3CH3 + InH(CH3)2", "ωB97M-V": -45.2, "PW6B95-D3(BJ)": -41.9, "PBE0-D3(BJ)": -45.0, "r²SCAN-D4": -45.3}, {"member": "SiHCl3 + N2H4 → SiCl3NHNH2 + H2", "ωB97M-V": -65.5, "PW6B95-D3(BJ)": -63.3, "PBE0-D3(BJ)": -61.6, "r²SCAN-D4": -69.8}, {"member": "SiHCl3 + PH3 → PH2SiCl3 + H2", "ωB97M-V": -8.9, "PW6B95-D3(BJ)": -12.9, "PBE0-D3(BJ)": -16.9, "r²SCAN-D4": -16.8}, {"member": "SiHCl3 + Si(CH3)3(N(CH3)2) → SiCl3N(CH3)2 + SiH(CH3)3", "ωB97M-V": -19.5, "PW6B95-D3(BJ)": -21.0, "PBE0-D3(BJ)": -20.6, "r²SCAN-D4": -19.7}, {"member": "SiHCl3 + Si2H6 → SiH3SiCl3 + SiH4", "ωB97M-V": -3.2, "PW6B95-D3(BJ)": -3.6, "PBE0-D3(BJ)": -2.9, "r²SCAN-D4": -1.9}, {"member": "SiHCl3 + SiF4 → SiCl3F + SiHF3", "ωB97M-V": 2.8, "PW6B95-D3(BJ)": 4.5, "PBE0-D3(BJ)": 5.7, "r²SCAN-D4": 4.9}, {"member": "SiHCl3 + SiH2Cl2 → SiCl4 + SiH3Cl", "ωB97M-V": 6.4, "PW6B95-D3(BJ)": 7.3, "PBE0-D3(BJ)": 7.1, "r²SCAN-D4": 6.8}, {"member": "SiHCl3 + SiH2I2 → SiCl3I + SiH3I", "ωB97M-V": 7.6, "PW6B95-D3(BJ)": 8.8, "PBE0-D3(BJ)": 8.7, "r²SCAN-D4": 8.8}, {"member": "SiHCl3 + SiH3N(CH3)2 → SiCl3N(CH3)2 + SiH4", "note": "Its own record has doubts.", "ωB97M-V": -33.1, "PW6B95-D3(BJ)": -31.6, "PBE0-D3(BJ)": -32.0, "r²SCAN-D4": -32.3}, {"member": "SiHCl3 + SiH4 → SiH3SiCl3 + H2", "ωB97M-V": 15.1, "PW6B95-D3(BJ)": 7.3, "PBE0-D3(BJ)": 1.8, "r²SCAN-D4": 4.7}, {"member": "SiHCl3 + SiHCl3 → Si2Cl6 + H2", "ωB97M-V": 19.2, "PW6B95-D3(BJ)": 10.7, "PBE0-D3(BJ)": 5.2, "r²SCAN-D4": 8.4}, {"member": "SiHCl3 + SnCl4 → SiCl4 + SnHCl3", "ωB97M-V": -20.5, "PW6B95-D3(BJ)": -17.0, "PBE0-D3(BJ)": -18.5, "r²SCAN-D4": -18.3}, {"member": "SiHCl3 + TiCl4 → SiCl4 + TiHCl3", "ωB97M-V": 72.1, "PW6B95-D3(BJ)": 86.9, "PBE0-D3(BJ)": 87.5, "r²SCAN-D4": 97.6}, {"member": "SiHCl3 + Zn(C2H5)2 → SiCl3CH2CH3 + ZnH(C2H5)", "ωB97M-V": -51.3, "PW6B95-D3(BJ)": -46.2, "PBE0-D3(BJ)": -49.0, "r²SCAN-D4": -47.5}], "agreement": {"margin": 4.0, "all methods": {"on_each_member's_sign": {"agree": 31, "disagree": 0, "too_close_to_tell": 4}, "on_each_pair's_order": {"agree": 536, "disagree": 4, "too_close_to_tell": 55}}, "PW6B95-D3(BJ) against ωB97M-V": {"on_each_member's_sign": {"agree": 32, "disagree": 0, "too_close_to_tell": 3}, "on_each_pair's_order": {"agree": 551, "disagree": 0, "too_close_to_tell": 44}, "mean_difference": 1.18, "mean_absolute_difference_as_percent_of_the_mean_size": 6.4, "mean_absolute_difference_in_changes_between_members_as_percent_of_their_mean_size": 7.0}, "PBE0-D3(BJ) against ωB97M-V": {"on_each_member's_sign": {"agree": 31, "disagree": 0, "too_close_to_tell": 4}, "on_each_pair's_order": {"agree": 539, "disagree": 4, "too_close_to_tell": 52}, "mean_difference": 1.92, "mean_absolute_difference_as_percent_of_the_mean_size": 9.6, "mean_absolute_difference_in_changes_between_members_as_percent_of_their_mean_size": 12.0}, "r²SCAN-D4 against ωB97M-V": {"on_each_member's_sign": {"agree": 32, "disagree": 0, "too_close_to_tell": 3}, "on_each_pair's_order": {"agree": 546, "disagree": 2, "too_close_to_tell": 47}, "mean_difference": -0.726, "mean_absolute_difference_as_percent_of_the_mean_size": 8.7, "mean_absolute_difference_in_changes_between_members_as_percent_of_their_mean_size": 11.2}}}, {"quantity": "the enthalpy of the fastest path's highest saddle over the free reactants at 298 K, in kJ/mol", "methods_and_checks": ["Single points in def2-TZVPD in PySCF, on ωB97X-D3(BJ) structures (or in a few cases ωB97X-V's) that the learned potential OrbMol-v2 proposed, with harmonic thermal terms. Each is one reaction of free molecules in the gas, which was listed by rule, and the pair may react faster in another way. Against measurements on small molecules, ωB97M-V missed three of our five marks. Its reaction enthalpies are off by 7 kJ/mol on average (8%) in 27 cases with no transition metal, which passed, and by 20 (24%) in 14 with one, which missed. Its 16 rates of abstraction are off threefold on average, which passed. Its 12 other rates are off twentyfold, and their changes between like cases by 106%, which missed. The worst are its only two of transition metals: Ti(NMe2)4 with NH3 is ten million times too slow, for no known reason, and Fe(CO)4 with H2, which changes spin, 20,000 times too fast. Its 20 activation energies are off by 7 kJ/mol (42%), which missed. In that order CCSD(T), which lacks that Ti case, is off by 6%, 16%, elevenfold, eightfold and 21%. Four more cases have no calculated rate. Nearly all the rates are of silanes and germanes, and none is of Mo, W, Ru, Rh or Ir, nor of an exchange between centres, a silylation, an addition to an oxo or a transfer of O."], "members": [{"member": "SiHCl3 + (CH3)2NNH2 → SiCl3NHN(CH3)2 + H2", "ωB97M-V": 146.2, "PW6B95-D3(BJ)": 145.6, "PBE0-D3(BJ)": 132.6, "r²SCAN-D4": 130.5}, {"member": "SiHCl3 + (CH3)3CNH2 → SiCl3NHC(CH3)3 + H2", "ωB97M-V": 139.4, "PW6B95-D3(BJ)": 136.4, "PBE0-D3(BJ)": 124.1, "r²SCAN-D4": 124.7}, {"member": "SiHCl3 + Al(C2H5)3 → SiCl3CH2CH3 + AlH(C2H5)2", "ωB97M-V": 70.3, "PW6B95-D3(BJ)": 56.7, "PBE0-D3(BJ)": 54.7, "r²SCAN-D4": 60.6}, {"member": "SiHCl3 + Al(CH3)3 → SiCl3CH3 + AlH(CH3)2", "ωB97M-V": 78.2, "PW6B95-D3(BJ)": 67.3, "PBE0-D3(BJ)": 61.9, "r²SCAN-D4": 66.3}, {"member": "SiHCl3 + Al(N(CH3)2)3 → SiCl3N(CH3)2 + AlH(N(CH3)2)2", "note": "Its own record has doubts.", "ωB97M-V": 9.1, "PW6B95-D3(BJ)": 6.6, "PBE0-D3(BJ)": 5.6, "r²SCAN-D4": 10.9}, {"member": "SiHCl3 + AlCl3 → SiCl4 + AlHCl2", "ωB97M-V": 84.2, "PW6B95-D3(BJ)": 74.0, "PBE0-D3(BJ)": 70.5, "r²SCAN-D4": 75.0}, {"member": "SiHCl3 + AlI3 → SiCl3I + AlHI2", "ωB97M-V": 92.7, "PW6B95-D3(BJ)": 77.6, "PBE0-D3(BJ)": 74.3, "r²SCAN-D4": 83.5}, {"member": "SiHCl3 + BBr3 → SiBrCl3 + BHBr2", "ωB97M-V": 105.0, "PW6B95-D3(BJ)": 96.3, "PBE0-D3(BJ)": 88.1, "r²SCAN-D4": 98.4}, {"member": "SiHCl3 + BCl3 → SiCl4 + BHCl2", "ωB97M-V": 116.1, "PW6B95-D3(BJ)": 108.7, "PBE0-D3(BJ)": 100.4, "r²SCAN-D4": 107.0}, {"member": "SiHCl3 + CH3C(O)OH → SiCl3OC(CH3)(O) + H2", "ωB97M-V": 80.0, "PW6B95-D3(BJ)": 77.5, "PBE0-D3(BJ)": 67.4, "r²SCAN-D4": 59.9}, {"member": "SiHCl3 + CH3CH(CH3)OH → SiCl3OCH(CH3)2 + H2", "ωB97M-V": 106.6, "PW6B95-D3(BJ)": 105.4, "PBE0-D3(BJ)": 98.7, "r²SCAN-D4": 93.6}, {"member": "SiHCl3 + CH3CH2OH → SiCl3OCH2CH3 + H2", "ωB97M-V": 108.7, "PW6B95-D3(BJ)": 107.6, "PBE0-D3(BJ)": 101.1, "r²SCAN-D4": 95.5}, {"member": "SiHCl3 + CH3OH → SiCl3OCH3 + H2", "ωB97M-V": 114.3, "PW6B95-D3(BJ)": 114.3, "PBE0-D3(BJ)": 107.1, "r²SCAN-D4": 100.6}, {"member": "SiHCl3 + CH3SH → SiCl3SCH3 + H2", "ωB97M-V": 183.7, "PW6B95-D3(BJ)": 171.8, "PBE0-D3(BJ)": 156.5, "r²SCAN-D4": 156.1}, {"member": "SiHCl3 + Ga(CH3)3 → SiCl3CH3 + GaH(CH3)2", "ωB97M-V": 94.1, "PW6B95-D3(BJ)": 85.5, "PBE0-D3(BJ)": 79.7, "r²SCAN-D4": 81.3}, {"member": "SiHCl3 + H2O2 → SiCl3OOH + H2", "ωB97M-V": 136.2, "PW6B95-D3(BJ)": 133.4, "PBE0-D3(BJ)": 124.9, "r²SCAN-D4": 112.8}, {"member": "SiHCl3 + HBr → SiBrCl3 + H2", "ωB97M-V": 177.5, "PW6B95-D3(BJ)": 166.6, "PBE0-D3(BJ)": 155.8, "r²SCAN-D4": 153.2}, {"member": "SiHCl3 + HCOOH → SiCl3OCHO + H2", "ωB97M-V": 97.3, "PW6B95-D3(BJ)": 95.2, "PBE0-D3(BJ)": 85.3, "r²SCAN-D4": 78.3}, {"member": "SiHCl3 + HCl → SiCl4 + H2", "ωB97M-V": 177.0, "PW6B95-D3(BJ)": 168.7, "PBE0-D3(BJ)": 158.5, "r²SCAN-D4": 154.0}, {"member": "SiHCl3 + HI → SiCl3I + H2", "ωB97M-V": 188.6, "PW6B95-D3(BJ)": 173.7, "PBE0-D3(BJ)": 161.9, "r²SCAN-D4": 161.6}, {"member": "SiHCl3 + HN(CH3)2 → SiCl3N(CH3)2 + H2", "ωB97M-V": 120.2, "PW6B95-D3(BJ)": 120.7, "PBE0-D3(BJ)": 107.3, "r²SCAN-D4": 105.3}, {"member": "SiHCl3 + In(CH3)3 → SiCl3CH3 + InH(CH3)2", "ωB97M-V": 89.4, "PW6B95-D3(BJ)": 82.4, "PBE0-D3(BJ)": 78.8, "r²SCAN-D4": 80.0}, {"member": "SiHCl3 + N2H4 → SiCl3NHNH2 + H2", "ωB97M-V": 134.2, "PW6B95-D3(BJ)": 132.2, "PBE0-D3(BJ)": 118.2, "r²SCAN-D4": 113.8}, {"member": "SiHCl3 + PH3 → PH2SiCl3 + H2", "ωB97M-V": 239.4, "PW6B95-D3(BJ)": 222.6, "PBE0-D3(BJ)": 204.4, "r²SCAN-D4": 205.3}, {"member": "SiHCl3 + Si(CH3)3(N(CH3)2) → SiCl3N(CH3)2 + SiH(CH3)3", "ωB97M-V": 98.4, "PW6B95-D3(BJ)": 90.7, "PBE0-D3(BJ)": 88.2, "r²SCAN-D4": 94.0}, {"member": "SiHCl3 + Si2H6 → SiH3SiCl3 + SiH4", "ωB97M-V": 258.3, "PW6B95-D3(BJ)": 237.3, "PBE0-D3(BJ)": 232.7, "r²SCAN-D4": 241.3}, {"member": "SiHCl3 + SiF4 → SiCl3F + SiHF3", "ωB97M-V": 185.1, "PW6B95-D3(BJ)": 178.8, "PBE0-D3(BJ)": 180.2, "r²SCAN-D4": 177.3}, {"member": "SiHCl3 + SiH2Cl2 → SiCl4 + SiH3Cl", "ωB97M-V": 186.5, "PW6B95-D3(BJ)": 175.5, "PBE0-D3(BJ)": 170.1, "r²SCAN-D4": 175.3}, {"member": "SiHCl3 + SiH2I2 → SiCl3I + SiH3I", "ωB97M-V": 199.9, "PW6B95-D3(BJ)": 180.7, "PBE0-D3(BJ)": 175.9, "r²SCAN-D4": 182.0}, {"member": "SiHCl3 + SiH3N(CH3)2 → SiCl3N(CH3)2 + SiH4", "note": "Its own record has doubts.", "ωB97M-V": 77.8, "PW6B95-D3(BJ)": 72.3, "PBE0-D3(BJ)": 66.6, "r²SCAN-D4": 72.0}, {"member": "SiHCl3 + SiH4 → SiH3SiCl3 + H2", "ωB97M-V": 293.7, "PW6B95-D3(BJ)": 276.8, "PBE0-D3(BJ)": 259.9, "r²SCAN-D4": 262.7}, {"member": "SiHCl3 + SiHCl3 → Si2Cl6 + H2", "ωB97M-V": 298.0, "PW6B95-D3(BJ)": 280.9, "PBE0-D3(BJ)": 264.0, "r²SCAN-D4": 267.7}, {"member": "SiHCl3 + SnCl4 → SiCl4 + SnHCl3", "ωB97M-V": 147.5, "PW6B95-D3(BJ)": 137.0, "PBE0-D3(BJ)": 131.9, "r²SCAN-D4": 133.4}, {"member": "SiHCl3 + TiCl4 → SiCl4 + TiHCl3", "ωB97M-V": 125.9, "PW6B95-D3(BJ)": 115.6, "PBE0-D3(BJ)": 111.8, "r²SCAN-D4": 119.6}], "agreement": {"margin": 4.0, "all methods": {"on_each_member's_sign": {"agree": 34, "disagree": 0}, "on_each_pair's_order": {"agree": 512, "disagree": 10, "too_close_to_tell": 39}}, "PW6B95-D3(BJ) against ωB97M-V": {"on_each_member's_sign": {"agree": 34, "disagree": 0}, "on_each_pair's_order": {"agree": 526, "disagree": 1, "too_close_to_tell": 34}, "mean_difference": -8.44, "mean_absolute_difference_as_percent_of_the_mean_size": 6.1, "mean_absolute_difference_in_changes_between_members_as_percent_of_their_mean_size": 9.7}, "PBE0-D3(BJ) against ωB97M-V": {"on_each_member's_sign": {"agree": 34, "disagree": 0}, "on_each_pair's_order": {"agree": 528, "disagree": 1, "too_close_to_tell": 32}, "mean_difference": -16.5, "mean_absolute_difference_as_percent_of_the_mean_size": 11.8, "mean_absolute_difference_in_changes_between_members_as_percent_of_their_mean_size": 12.2}, "r²SCAN-D4 against ωB97M-V": {"on_each_member's_sign": {"agree": 34, "disagree": 0}, "on_each_pair's_order": {"agree": 527, "disagree": 3, "too_close_to_tell": 31}, "mean_difference": -15.5, "mean_absolute_difference_as_percent_of_the_mean_size": 11.1, "mean_absolute_difference_in_changes_between_members_as_percent_of_their_mean_size": 13.4}}}]}